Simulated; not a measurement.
{"formula": "Y3InS", "space_group": "Cmcm", "property": "Bader charges", "method": {"name": "r²SCAN+rVV10, with Bader's analysis of the density", "program": "our DFT code", "known_error": "In our tests on over 100 crystals, our DFT code's and VASP's mean charges of an element differed by 0.01 e in the median, and by about 0.3 e at most, in perchlorates, where our DFT code's match a calculation with all the electrons."}, "notes": ["Sites are numbered by element in the order of the structure's list, and are given only where an element's atoms differ by 0.05 e or more.", "A Bader charge is not an oxidation state: in a salt it's usually smaller, and in an alloy it also counts how the atoms share the space.", "Our own script averages the atoms' charges, and gives any maximum of the density on a bond between two like atoms of a non-metal or metalloid to those atoms.", "Electrons between the atoms, as in an electride, count as an atom's unless the density has a maximum there."], "caution": "The crystal's structure or ground state is in some doubt; see the notes after the results.", "structure": {"cell": {"a": 3.929, "b": 12.971, "c": 10.291}, "sites": [["Y", "4c", 0, 0.0542, 0.25], ["Y", "8f", 0, 0.3614, 0.0504], ["In", "4c", 0, 0.7474, 0.25], ["S", "4a", 0, 0, 0]], "relaxed_in": "r²SCAN+rVV10", "starting_structure": "a guess, made by putting other elements into another crystal's structure, and relaxing or resizing it with learned potentials"}, "values": {"mean_charges_e": {"Y": 1.36, "In": -2.22, "S": -1.86}, "charges_of_unlike_sites_e": {"Y1": 1.26, "Y2": 1.41}, "mean_basin_volumes_Å3": {"Y": 20.1, "In": 43.8, "S": 27.0}}, "ground_state": {"method": "r²SCAN+rVV10", "program": "our DFT code", "energy_above_hull_meV_per_atom": 0, "magnetic_order": "antiferromagnetic"}, "notes_on_the_results": {"notes": ["The remaining notes are on the crystal's structure and ground state.", "Learned potentials relaxed some other structures of this formula and put them higher, and DFT didn't calculate them, so one may still be lower.", "Only some starts reach its moments, and DFT often gives such a metal moments that the real one lacks, so this one's may not be real."]}, "run_times": {"this_property": ["Our DFT code, r²SCAN+rVV10 single point with Bader charges, 2 runs (20 atoms, 216 k-points, spin-polarised): 2.6 to 2.7 min each on 16 vCPUs (AMD EPYC)."]}}